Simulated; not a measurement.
{"material": "P2₁3 CoSi(110) on I-42d CuGaS₂(110)", "family": "metals on semiconductors and insulators", "design": {"substrate": "CuGaS2", "film": "CoSi", "fit": 1}, "method": "One abrupt interface between two stoichiometric slabs in vacuum, at 0 K, with the film strained to the substrate. Indices are on the axes of each space group's standard setting. Each crystal was relaxed beforehand in r²SCAN+rVV10 in VASP. The learned potential PET-MAD ranked its faces and endings, and with D3 chose the arrangement, and but for magnetic metals and some other magnets set the film's thinning and inner displacements and each slab's far face, which DFT holds as they are. r²SCAN+rVV10 in our DFT code (PAW, 480 eV, dipole correction) relaxed up to 6 Å on each side of the interface, and the same atoms of each slab alone, for up to three pairs of endings. The values are those of the pair with the highest work of separation less the cost of its two cuts, which is the potential's less what the bare slabs gain in DFT. Band edges are those of the unstrained bulk crystals in HSE06, plus any spin–orbit shift from r²SCAN in VASP, lined up by the atoms' potentials in each slab's middle, and followed to the interface along any field there.", "check_against_measurements": {"summary": "The barriers were compared with published measurements on 249 pairs, whatever face was measured and with a pair's two barriers related by its measured gap, and were 0.45 eV off for electrons and 0.53 for holes (root mean square), with the largest misses on wide gaps. Their differences between two substrates under one metal beat predicting none, though for electrons only narrowly without the gaps of over 5 eV, but those between two metals on one substrate didn't: they were 0.44 eV off against 0.38, though 70% of those measured at 0.2 eV or more had the right sign. The works were compared with those of 62 pairs, mostly from liquid drops on ceramics or glass and then raised by 28% (the median by which the solid metals' calculated surface energies exceed their liquids' measured surface tensions), and were 0.76 J/m² too high on average, most of all on nitrides, SiC and diamond, and their differences were worse than predicting none (1.04 against 0.54 J/m²). The dipole is unchecked. Where two metals' barriers were calculated to differ by 0.65 eV or more, the measured difference was typically a third of that, so a ranking of metals is the calculation's, and may not hold in real contacts. The 25 electron barriers that were calculated at 0.6 eV or less, with 1.5 eV or more for holes, were 0.5 eV too low on average. About a fifth of the library was added after this comparison: most of its magnets, ordered alloys and semimetals, every crystal of over 24 atoms, and those with Pr, Nd or a noble gas. Eleven electron barriers with those metals, seven of them Cr's, were then 0.77 eV off, or 0.43 without Cr on BN, which was 2.2 eV too low. Three more were stopped unfinished.", "properties": {"electron barrier": {"bar": "missed, with an error in a change of substrate of 0.63 eV, against a bar of 0.40 and 1.31 for predicting no change", "least_change_taken_as_resolved": "0.65 eV"}, "hole barrier": {"bar": "missed, with an error in a change of substrate of 0.80 eV, against a bar of 0.40 and 1.71 for predicting no change", "least_change_taken_as_resolved": "0.8 eV"}}, "failed": {"a barrier's change between two metals on one substrate": "an error of 0.44 eV, against a bar of 0.40 and 0.38 for predicting no change", "work of separation": "an error in a change of 1.04 J/m², against a bar of 0.45 and 0.54 for predicting no change"}}, "known_limit": "Against measurements of liquid metals on crystals with a gap, this method's works of separation did worse than predicting no change. They are those of ideal, clean faces, and can be many times the measured ones, above all on diamond, SiC and nitrides. Our DFT code often warns that a k-mesh, which is shifted off Γ, lacks the crystal's symmetry. For 107 bulk crystals with that warning, the HSE06 gaps were within 0.1 eV of VASP's. Its effect on the slabs is untested.", "warnings": ["Nothing tests how far the two crystals would react in time, or whether this interface could be grown. Other faces, endings or oxygen contents can give very different values."], "substrate": {"formula": "CuGaS2", "space_group": "I-42d", "lattice_lengths_A": [5.306, 5.306, 10.462], "face": "(110)", "cells_in_the_ending": 1, "outer_planes_before_relaxing": "CuGaS₂, CuGaS₂ at 1.9 Å", "on_the_relaxed_bare_face": "each element's outermost atom lies at a depth of 0.0 Å for S, 0.8 Å for Cu and 0.8 Å for Ga", "hse06_gap_eV": 2.18, "r2scan_rvv10_gap_without_spin_orbit_coupling_eV": 1.28, "spin_orbit_coupling_included": true, "bare_ionisation_energy_eV": 6.03, "bare_electron_affinity_eV": 3.84}, "film": {"formula": "CoSi", "space_group": "P2_13", "lattice_lengths_A": [4.376, 4.376, 4.376], "face": "(110)", "cells_in_the_ending": 1, "outer_planes_before_relaxing": "Si, CoSi at 0.6 Å, Co₂ at 1.4 Å, CoSi at 2.1 Å", "on_the_relaxed_bare_face": "each element's outermost atom lies at a depth of 0.0 Å for Si and 0.6 Å for Co", "note": "The lattice lengths are the unstrained crystal's, and the bare levels the strained film's.", "bare_work_function_eV": 5.06}, "fit": "3 cells of CoSi(110) on 2 of CuGaS₂(110), with [1-11] along [1-10], in 78.5 Å² and 192 atoms; the film is strained by −1.0% and −2.4% in the plane and +1.5% along its normal", "values": {"electron_barrier_eV": 1.03, "hole_barrier_eV": 1.16, "work_of_separation_J_per_m2": 1.1, "shortest_distance_across_A": 2.16, "interface_dipole_eV": 0.19}, "standard_errors": {}, "definitions": {"electron_barrier_eV": "The substrate's conduction edge less the Fermi level.", "hole_barrier_eV": "The Fermi level less the substrate's valence edge.", "work_of_separation_J_per_m2": "The energy to part the interface into two relaxed slabs, with the film still strained.", "shortest_distance_across_A": "The shortest distance between an atom of the substrate and one of the film.", "interface_dipole_eV": "How far joining raises the film's levels against the substrate's, from where a common vacuum level puts them."}, "search": ["the learned potential PET-MAD, with D3's dispersion, relaxed 32 placings, and has a work of separation of 1.29 J/m² for this one", "CuGaS₂ ends, before relaxing and in one cell of its face, in CuGaS₂, CuGaS₂ at 1.9 Å", "CoSi ends, before relaxing and in one cell of its face, in Si, CoSi at 0.6 Å, Co₂ at 1.4 Å, CoSi at 2.1 Å", "CoSi is chiral, and the search may have laid it in either hand"], "other_endings": [], "bonding": "shortest distance across 2.16 Å (Si–S, the film's atom first); contacts within 1.17 times their covalent radii and 0.7 Å of both atoms' shortest: Si–S 3.8 per nm² at 2.16–2.36 Å, Si–Cu 3.8 per nm² at 2.25–2.63 Å, Co–S 1.3 per nm² at 2.32 Å, Si–Ga 2.5 per nm² at 2.39–2.68 Å, Co–Cu 2.5 per nm² at 2.44–2.66 Å, Co–Ga 1.3 per nm² at 2.45 Å", "structure": {"cell_A": [[4.373, 6.097, 0.0], [-8.502, 6.097, 0.0], [0.0, 0.0, 48.0]], "symbols": "S Cu Ga S S Cu Ga S S Cu Ga S S Cu Ga S S Cu Ga S S Cu Ga S S Cu Ga S S Cu Ga S S Cu Ga S S Cu Ga S S Cu Ga S S Cu Ga S S Cu Ga S S Cu Ga S S Cu Ga S S Cu Ga S S Cu Ga S S Cu Ga S S Cu Ga S S Cu Ga S S Cu Ga S S Cu Ga S S Cu Ga S S Cu Ga S Si Co Si Co Co Co Si Si Si Co Si Co Co Co Si Si Si Co Si Co Co Co Si Si Si Co Si Co Co Co Si Si Si Co Si Co Co Co Si Si Si Co Si Co Co Co Si Si Si Co Si Co Co Co Si Si Si Co Si Co Co Co Si Si Si Co Si Co Co Co Si Si Si Co Si Co Co Co Si Si Si Co Si Co Co Co Si Si Si Co Si Co Co Co Si Si", "substrate_atoms": 96, "positions_from_the_learned_potential_A": [[-1.05, 5.41, 7.07], [-1.37, 3.24, 7.6], [-5.57, 6.47, 7.59], [-5.25, 8.43, 6.75], [0.09, 2.28, 8.98], [-6.15, 8.97, 8.77], [-2.13, 6.09, 8.95], [2.2, 5.25, 8.95], [-5.24, 8.38, 10.82], [-5.29, 6.09, 10.81], [-1.01, 3.06, 10.83], [-1.02, 5.35, 10.83], [2.22, 5.34, 12.7], [0.0, 0.0, 12.7], [2.19, 3.05, 12.7], [0.03, 2.29, 12.7], [-1.0, 5.33, 14.58], [-1.03, 3.05, 14.58], [-5.28, 6.1, 14.58], [-5.25, 8.39, 14.58], [0.03, 2.29, 16.45], [2.19, 3.05, 16.45], [0.0, 0.0, 16.45], [2.22, 5.33, 16.45], [-5.25, 8.38, 18.33], [-5.28, 6.1, 18.33], [-1.03, 3.05, 18.33], [-1.0, 5.34, 18.33], [2.22, 5.34, 20.2], [0.0, 0.0, 20.2], [2.19, 3.05, 20.2], [0.03, 2.29, 20.21], [-1.0, 5.33, 22.08], [-3.1, 9.15, 22.08], [-5.28, 6.1, 22.08], [-5.25, 8.39, 22.08], [-0.02, 2.33, 24.01], [2.14, 3.04, 23.92], [-0.01, 0.06, 23.92], [2.22, 5.33, 23.93], [-5.23, 8.34, 25.74], [-5.25, 6.08, 25.82], [-3.12, 9.16, 25.68], [-1.04, 5.33, 25.92], [2.18, 5.31, 27.43], [4.28, 6.04, 27.57], [-6.21, 9.1, 27.62], [0.07, 2.21, 27.8], [-7.49, 5.41, 7.07], [-3.43, 9.33, 7.6], [0.86, 6.47, 7.59], [-3.19, 2.34, 6.75], [-1.98, 8.38, 8.98], [0.29, 8.97, 8.77], [4.31, 6.09, 8.95], [-4.24, 5.25, 8.95], [-3.17, 2.29, 10.82], [1.14, 6.09, 10.81], [-3.08, 9.16, 10.83], [-3.08, 11.44, 10.83], [-4.22, 5.34, 12.7], [-2.06, 6.1, 12.7], [-4.25, 3.05, 12.7], [-2.04, 8.38, 12.7], [-3.07, 11.43, 14.58], [-3.1, 9.15, 14.58], [1.15, 6.1, 14.58], [-3.19, 2.29, 14.58], [-2.03, 8.39, 16.45], [-4.25, 3.05, 16.45], [-2.06, 6.1, 16.45], [-4.22, 5.33, 16.45], [1.18, 8.38, 18.33], [1.15, 6.1, 18.33], [-3.1, 9.15, 18.33], [-7.44, 5.34, 18.33], [-4.22, 5.34, 20.2], [-2.06, 6.1, 20.2], [-4.25, 3.05, 20.2], [-2.04, 8.38, 20.21], [-3.07, 11.43, 22.08], [-1.03, 3.05, 22.08], [1.15, 6.1, 22.08], [-3.19, 2.29, 22.08], [-1.99, 8.35, 23.89], [0.16, 9.1, 23.99], [-2.04, 6.06, 23.98], [-4.2, 5.3, 23.95], [-3.22, 2.33, 25.92], [1.02, 6.21, 25.64], [-1.06, 3.03, 25.98], [-7.41, 5.34, 25.76], [-4.44, 5.23, 27.81], [-1.13, 6.36, 28.07], [0.24, 9.03, 28.02], [-2.01, 8.4, 27.5], [-1.02, 1.01, 41.25], [-3.1, 7.64, 40.67], [-4.32, 9.5, 40.72], [2.08, 3.87, 40.02], [-4.28, 11.58, 39.84], [-5.22, 7.86, 39.1], [2.04, 6.0, 39.31], [-3.03, 8.5, 38.57], [-5.14, 10.06, 38.21], [-3.03, 10.68, 37.6], [-0.17, 0.31, 37.63], [2.11, 6.98, 36.95], [-4.31, 8.51, 36.69], [3.33, 4.82, 36.06], [2.01, 2.98, 36.05], [-7.36, 5.46, 35.48], [-0.98, 0.89, 35.09], [-3.07, 7.62, 34.51], [-4.35, 9.47, 34.49], [2.06, 3.93, 33.83], [-4.27, 11.56, 33.6], [-5.22, 7.86, 32.98], [2.05, 6.04, 32.92], [-3.02, 8.5, 32.38], [-5.14, 10.07, 31.95], [-3.03, 10.69, 31.43], [-0.2, 0.35, 31.26], [2.07, 6.99, 30.77], [-4.26, 8.55, 30.57], [3.32, 4.86, 29.8], [-6.38, 9.0, 29.98], [-7.35, 5.47, 29.36], [-0.94, 7.1, 41.25], [-7.39, 7.64, 40.67], [-0.11, 3.4, 40.72], [-2.21, 3.87, 40.02], [-0.07, 5.48, 39.84], [-1.01, 1.76, 39.1], [-2.25, 6.0, 39.31], [1.18, 2.4, 38.57], [-0.93, 3.96, 38.21], [1.18, 4.58, 37.6], [-0.09, 6.4, 37.63], [-2.18, 6.98, 36.95], [-0.1, 2.42, 36.69], [-0.96, 4.82, 36.06], [-2.28, 2.98, 36.05], [1.23, 5.46, 35.48], [-0.9, 6.99, 35.09], [-7.37, 7.63, 34.5], [-0.13, 3.37, 34.5], [-2.22, 3.93, 33.84], [-0.05, 5.47, 33.6], [-1.0, 1.77, 32.95], [-2.24, 6.04, 32.94], [1.16, 2.39, 32.34], [-0.91, 3.91, 31.97], [1.19, 4.57, 31.37], [-0.1, 6.45, 31.37], [-2.19, 6.99, 30.77], [-0.08, 2.44, 30.38], [-0.98, 4.83, 29.93], [-2.27, 2.97, 29.84], [1.03, 5.65, 29.3], [-5.23, 7.1, 41.25], [1.2, 7.64, 40.67], [-4.4, 3.4, 40.72], [-2.13, 9.97, 40.02], [-4.36, 5.48, 39.84], [-0.93, 7.86, 39.1], [-6.54, 6.0, 39.31], [-3.11, 2.4, 38.57], [-5.22, 3.96, 38.21], [-3.11, 4.58, 37.6], [-4.38, 6.4, 37.63], [-6.47, 6.98, 36.95], [-0.02, 8.51, 36.69], [-5.26, 4.82, 36.06], [-2.2, 9.08, 36.05], [-3.07, 5.46, 35.48], [-5.19, 6.99, 35.09], [1.22, 7.62, 34.5], [-4.42, 3.37, 34.5], [-2.14, 10.03, 33.86], [-4.34, 5.46, 33.61], [-0.92, 7.88, 32.96], [-6.54, 6.04, 32.95], [-3.11, 2.41, 32.34], [-5.22, 3.94, 31.98], [-3.11, 4.58, 31.43], [-4.38, 6.44, 31.3], [-6.48, 6.95, 30.82], [-0.0, 8.54, 30.44], [-5.32, 4.8, 29.89], [-2.22, 9.02, 29.72], [-2.98, 5.51, 29.35]], "relaxed_positions_A": [[-1.05, 5.41, 7.07], [-1.37, 3.24, 7.6], [-5.57, 6.47, 7.59], [-5.25, 8.43, 6.75], [0.09, 2.28, 8.98], [-6.15, 8.97, 8.77], [-2.13, 6.09, 8.95], [2.2, 5.25, 8.95], [-5.24, 8.38, 10.82], [-5.29, 6.09, 10.81], [-1.01, 3.06, 10.83], [-1.02, 5.35, 10.83], [2.22, 5.34, 12.7], [0.0, 0.0, 12.7], [2.19, 3.05, 12.7], [0.03, 2.29, 12.7], [-1.0, 5.33, 14.58], [-1.03, 3.05, 14.58], [-5.28, 6.1, 14.58], [-5.25, 8.39, 14.58], [0.03, 2.29, 16.45], [2.19, 3.05, 16.45], [0.0, 0.0, 16.45], [2.22, 5.33, 16.45], [-5.25, 8.38, 18.33], [-5.28, 6.1, 18.33], [-1.03, 3.05, 18.33], [-1.0, 5.34, 18.33], [2.22, 5.34, 20.2], [0.0, 0.0, 20.2], [2.19, 3.05, 20.2], [0.03, 2.29, 20.21], [-1.0, 5.33, 22.08], [-3.1, 9.15, 22.08], [-5.28, 6.1, 22.08], [-5.25, 8.39, 22.08], [0.01, 2.29, 23.93], [2.16, 3.04, 23.96], [0.0, 0.01, 23.94], [2.22, 5.32, 23.94], [-5.24, 8.31, 25.77], [-5.26, 6.05, 25.86], [-3.11, 9.12, 25.74], [-1.05, 5.28, 25.83], [2.13, 5.28, 27.41], [4.25, 5.93, 27.64], [-6.35, 9.05, 27.62], [-0.02, 2.13, 27.61], [-7.49, 5.41, 7.07], [-3.43, 9.33, 7.6], [0.86, 6.47, 7.59], [-3.19, 2.34, 6.75], [-1.98, 8.38, 8.98], [0.29, 8.97, 8.77], [4.31, 6.09, 8.95], [-4.24, 5.25, 8.95], [-3.17, 2.29, 10.82], [1.14, 6.09, 10.81], [-3.08, 9.16, 10.83], [-3.08, 11.44, 10.83], [-4.22, 5.34, 12.7], [-2.06, 6.1, 12.7], [-4.25, 3.05, 12.7], [-2.04, 8.38, 12.7], [-3.07, 11.43, 14.58], [-3.1, 9.15, 14.58], [1.15, 6.1, 14.58], [-3.19, 2.29, 14.58], [-2.03, 8.39, 16.45], [-4.25, 3.05, 16.45], [-2.06, 6.1, 16.45], [-4.22, 5.33, 16.45], [1.18, 8.38, 18.33], [1.15, 6.1, 18.33], [-3.1, 9.15, 18.33], [-7.44, 5.34, 18.33], [-4.22, 5.34, 20.2], [-2.06, 6.1, 20.2], [-4.25, 3.05, 20.2], [-2.04, 8.38, 20.21], [-3.07, 11.43, 22.08], [-1.03, 3.05, 22.08], [1.15, 6.1, 22.08], [-3.19, 2.29, 22.08], [-2.02, 8.36, 23.9], [0.13, 9.12, 23.98], [-2.08, 6.08, 23.96], [-4.23, 5.3, 23.96], [-3.26, 2.34, 25.92], [1.02, 6.21, 25.66], [-1.08, 2.98, 25.83], [-7.41, 5.3, 25.8], [-4.43, 5.26, 27.88], [-1.09, 6.18, 27.96], [0.25, 9.03, 28.08], [-1.97, 8.31, 27.54], [-1.0, 1.03, 41.39], [-3.08, 7.66, 40.8], [-4.3, 9.53, 40.85], [2.1, 3.9, 40.15], [-4.26, 11.61, 39.97], [-5.2, 7.88, 39.23], [2.06, 6.02, 39.45], [-3.01, 8.53, 38.71], [-5.12, 10.08, 38.34], [-3.01, 10.7, 37.73], [-0.15, 0.33, 37.76], [2.13, 7.0, 37.08], [-4.29, 8.54, 36.83], [3.35, 4.85, 36.19], [2.03, 3.01, 36.18], [-7.34, 5.49, 35.62], [-0.96, 0.91, 35.22], [-3.05, 7.65, 34.63], [-4.32, 9.5, 34.62], [2.08, 3.95, 33.95], [-4.25, 11.59, 33.7], [-5.2, 7.9, 33.09], [2.06, 6.06, 33.03], [-3.0, 8.53, 32.5], [-5.12, 10.09, 32.05], [-2.99, 10.71, 31.54], [-0.19, 0.38, 31.39], [2.09, 7.01, 30.82], [-4.22, 8.58, 30.65], [3.32, 4.9, 29.92], [-6.34, 9.01, 30.01], [-7.35, 5.53, 29.45], [-0.92, 7.13, 41.39], [-7.37, 7.66, 40.8], [-0.09, 3.43, 40.85], [-2.19, 3.9, 40.15], [-0.05, 5.51, 39.97], [-0.99, 1.79, 39.23], [-2.23, 6.02, 39.45], [1.2, 2.43, 38.71], [-0.91, 3.99, 38.34], [1.2, 4.61, 37.73], [-0.07, 6.43, 37.76], [-2.16, 7.0, 37.08], [-0.08, 2.44, 36.83], [-0.94, 4.85, 36.19], [-2.26, 3.01, 36.18], [1.25, 5.49, 35.62], [-0.88, 7.01, 35.22], [-7.35, 7.65, 34.62], [-0.12, 3.4, 34.62], [-2.21, 3.96, 33.96], [-0.02, 5.5, 33.7], [-0.99, 1.79, 33.07], [-2.22, 6.07, 33.06], [1.19, 2.42, 32.47], [-0.89, 3.96, 32.09], [1.2, 4.61, 31.43], [-0.09, 6.5, 31.46], [-2.18, 7.03, 30.88], [-0.02, 2.49, 30.58], [-0.96, 4.87, 30.01], [-2.2, 2.99, 29.94], [1.07, 5.63, 29.35], [-5.21, 7.13, 41.39], [1.22, 7.66, 40.8], [-4.38, 3.43, 40.85], [-2.11, 9.99, 40.15], [-4.34, 5.51, 39.97], [-0.91, 7.88, 39.23], [-6.52, 6.02, 39.45], [-3.09, 2.43, 38.71], [-5.2, 3.99, 38.34], [-3.09, 4.61, 37.73], [-4.36, 6.43, 37.76], [-6.45, 7.0, 37.08], [0.0, 8.54, 36.83], [-5.24, 4.85, 36.19], [-2.18, 9.11, 36.18], [-3.05, 5.49, 35.62], [-5.17, 7.01, 35.22], [1.24, 7.65, 34.62], [-4.4, 3.4, 34.62], [-2.12, 10.06, 33.99], [-4.31, 5.5, 33.71], [-0.89, 7.91, 33.06], [-6.51, 6.06, 33.07], [-3.09, 2.44, 32.44], [-5.2, 3.97, 32.08], [-3.1, 4.62, 31.49], [-4.37, 6.47, 31.43], [-6.46, 6.98, 30.92], [0.03, 8.61, 30.49], [-5.32, 4.8, 29.97], [-2.2, 9.02, 29.78], [-2.94, 5.57, 29.42]], "largest_force_eV_per_A": 0.069}, "run_times": ["structure search with the learned potential PET-MAD and D3 (192 atoms): 311 s on 16 vCPUs (Intel Xeon).", "r²SCAN+rVV10 potentials and edges of a bulk crystal in our DFT code (8 atoms): 7 s on 16 vCPUs (AMD EPYC).", "HSE06 band edges of a bulk crystal in our DFT code (8 atoms): 11 s on 16 vCPUs (AMD EPYC).", "r²SCAN+rVV10 relaxation of a slab in our DFT code, 3 runs (96 to 192 atoms): 75 to 853 s each on 16 vCPUs (Intel Xeon).", "r²SCAN+rVV10 single point of a slab in our DFT code (192 atoms): 305 s on 60 vCPUs (Intel Xeon).", "r²SCAN+rVV10 single point of a slab in our DFT code, 2 runs (96 atoms): 129 to 171 s each on 16 vCPUs (Intel Xeon)."]}